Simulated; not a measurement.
{"formula": "KLa2TaO6", "space_group": "C2/m", "property": "band gap", "method": {"name": "HSE06, without phonons or spin–orbit coupling, but for the values that name the coupling", "program": "dft"}, "notes": ["HSE06's band edges were sought on its k-mesh, at points where the ground state's bands lie at or near their edges, and where its own levels pointed to a narrower gap. So a place that symmetry doesn't fix is usually taken from those bands, and is only rough.", "The change that spin–orbit coupling makes to the gap is from HSE06 made self-consistent with it.", "Coordinates of k are in the reciprocal axes of the conventional cell."], "values": {"band_gap_eV": 5.33, "gap_type": "direct", "valence_top_at": "near k = (0.84, 0, 0.18)", "conduction_bottom_at": "near k = (0.84, 0, 0.18)", "least_direct_gap_eV": 5.33, "band_gap_with_spin_orbit_eV": 5.33, "least_direct_gap_with_spin_orbit_eV": 5.33}, "structure": {"cell": {"a": 12.774, "b": 5.794, "c": 8.891, "beta": 106.1}, "sites": [["K", "4i", 0.1148, 0, 0.4812], ["La", "4i", 0.1292, 0, 0.9274], ["La", "4i", 0.4105, 0, 0.7925], ["Ta", "4i", 0.3407, 0, 0.2967], ["O", "4g", 0, 0.2522, 0], ["O", "4i", 0.3223, 0, 0.4945], ["O", "8j", 0.0491, 0.2704, 0.7057], ["O", "8j", 0.2375, 0.2302, 0.1697]], "relaxed_in": "r²SCAN", "starting_structure": "a guess, made by putting other elements into another crystal's structure, and relaxing or resizing it with learned potentials"}, "ground_state": {"method": "r²SCAN", "program": "dft", "energy_above_hull_meV_per_atom": 0, "band_gap_eV": 4.28, "band_gap_with_spin_orbit_eV": 4.28, "magnetic_order": "none"}, "notes_on_the_results": {"notes": ["The conduction bands are as low at the zone-boundary point k = (1, 0, −0.5), to within 0.01 eV."], "on_the_method": {"known_error": "In our tests on 35 oxides of early transition metals to which it gave over 4 eV, HSE06's gap was always wider than the measured one, mostly an edge of absorption, by 1.0 eV on average."}}, "run_times": {"this_property": ["HSE06 single point with band energies, 2 runs (20 atoms): 13 s (15 k-points, bands at 5 k-points) and 19 s (30 k-points, bands at 6 k-points) on 16 vCPUs (AMD EPYC).", "HSE06+SOC single point with band energies (20 atoms, 15 k-points, bands at 5 k-points): 45 s on 32 vCPUs (AMD EPYC).", "Together these used 33 vCPU-minutes."]}}